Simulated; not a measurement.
{"subject": "Diffusion of the Si interstitial along the Σ5 (310)[001] symmetric tilt boundary of CoSi2 (fluorite)", "series": ["Interstitials diffusing along the Σ5 (310)[001] symmetric tilt boundary of CoSi2 (fluorite), in which the moving element changes", "Diffusion of the Si interstitial along grain boundaries of CoSi2 (fluorite), in which the boundary changes"], "method": "Plane-wave PAW r²SCAN, at a cutoff of 510 eV, with no spin–orbit coupling, zero-point energy, tunnelling or entropy. The periodic cell has 174 sites and one defect, 8.4 Å from its images. Its size is fixed, as are the atoms at its second boundary, 12.4 Å away. The perfect crystal's cell has 96 sites, and meshes that are about as dense. The perfect crystal's lowest form was also relaxed in r²SCAN in a cell of 324 sites. That changes its lowest energy by -0.23 eV in r²SCAN, and the segregation energies count from there. PBEsol and RPBE take r²SCAN's change. The perfect crystal's barriers are still the smaller cell's. A learned potential proposed the defect's forms and the hops between them, some of several atoms at once, within about 4.5 Å of the boundary. An optimiser of ours then relaxed on r²SCAN's forces the forms that might be lowest, and the forms and saddles of the lowest routes, aiming at 0.03 eV/Å, on 4 k-points and with a Gaussian smearing of 0.25 eV. Those runs had no spin. For some lesser hop it found only a path that stays under the route's top, and no saddle. Hops in which atoms pass from site to site in a ring round the cell, or that take an antisite about half its width from the rest of the defect, were left out. Each relaxed hop was traced from end to end, in steps that move no atom by more than about 1 Å, so a short one may have no points but its ends and its top. No frequencies were calculated. Each energy is a single point on 26 k-points, with a search for lower electronic states, extrapolated from a smearing of 0.15 eV. There the program solves a few k-points and interpolates to the rest, and the search's trials take a coarser mesh. The other methods are such single points on r²SCAN's deciding structures, on 26 k-points, scaled to their own volume of CoSi2: PBEsol (390 eV, lengths × 0.9993) and RPBE (390 eV, lengths × 1.0144). Lengths, charges and moments are r²SCAN's. A route is a chain of hops that carries the defect on without end, at least partly along the named direction, and its migration barrier is its highest point over that defect's lowest form. Forms with Si on the other element's site, beside an extra atom of that, were sought too, and a barrier counts from one if it's lowest. Hops to them weren't sought systematically, though any that turned up count, and that atom wasn't followed away. The clean boundary has the crystal's composition, and a strongly bound defect may mean that a real one doesn't. Each migration barrier counts from the lowest state in its own cell, so where the boundary binds the mover it can have a higher one than the crystal and still carry more.", "known_errors": "In random cases without a gap, a second search, twice as hard and on another potential, changed the easiest direction's value by 0.03 eV on average (2% of the mean value), and by over 0.1 eV in 4 of 32, and the other direction's by 0.02 eV on average (1% of the mean value), and by over 0.1 eV in 3 of 32. In tests, mostly of metals' grain boundaries, a new search in a cell of about twice the area changed the easiest direction's value by 0.15 eV on average (8% of the mean value), and by over 0.1 eV in 7 of 12, and the other direction's by 0.13 eV on average (6% of the mean value), and by over 0.1 eV in 3 of 11. One ordered boundary or interface at 0 K isn't a real one, which is more disordered and has many routes. ", "lab_check": "Too few measurements could be compared to pass or fail our migration barriers in conducting compounds. The mean error of r²SCAN was 1.56 eV for 3 loosely measured activation energies of guests in films of TiN (205% of their size, with all of ours too high). Such measurements disagree widely, and a film may have open gaps between its grains.", "clean_boundary": {"method": "r²SCAN", "crystal": "fluorite", "sigma": 5, "disorientation_deg": 36.87, "energy_J_m2": 1.29, "excess_volume_A": 0.22, "roomiest_hole_radius_A": 2.49, "roomiest_hole_radius_in_the_bulk_A": 2.3, "repeat_in_coincidence_cells": 2, "found_by": "A search of 6,984 trials on interatomic potentials, ranked by the learned PET-MAD, varied the grains' slide, the boundary's number of atoms and its repeat, at the crystal's composition. r²SCAN relaxed the lowest candidates, and this is the lowest of those that ended soundly, or the simplest that ties with it. Another form lies within 3% of its energy."}, "doubts": ["Some of these results are doubtful; see the notes after them."], "in_the_perfect_crystal": [{"defect": "the Si interstitial", "searched": {"PET-MAD": {"starts": 61, "forms": 1, "paths": 4}, "r²SCAN": {"forms": 4, "paths": 1}}, "forms": [{"form": "A", "antisites": ["Si on Co"], "atoms_between_sites": ["Co"], "Si_atom_farthest_off_a_site": {"neighbours_A": {"Si": [2.44, 2.45, 2.45, 2.45, 2.45, 2.46, 2.46, 2.46]}, "next_atom_beyond_those_A": 3.72, "Voronoi_volume_A3": 12.7, "from_the_nearest_Si_site_A": 2.3, "Bader_charge_e": -0.79}, "host_atoms_well_off_their_sites": 2, "over_the_lowest_form_eV": {"r²SCAN": 0.0}}, {"form": "B", "antisites": ["Si on Co"], "atoms_between_sites": ["Co"], "Si_atom_farthest_off_a_site": {"neighbours_A": {"Co": [2.23], "Si": [2.41, 2.41, 2.41, 2.42, 2.58, 2.58, 2.59, 2.59]}, "next_atom_beyond_those_A": 3.72, "Voronoi_volume_A3": 12.5, "from_the_nearest_Si_site_A": 2.28, "Bader_charge_e": -0.43}, "host_atoms_well_off_their_sites": 2, "over_the_lowest_form_eV": {"r²SCAN": 0.09}}, {"form": "C", "atoms_between_sites": ["Si"], "Si_atom_farthest_off_a_site": {"neighbours_A": {"Si": [2.47, 2.47, 2.47, 2.47, 2.47, 2.48, 2.48, 2.48], "Co": [2.54, 2.54, 2.54, 2.54, 2.54, 2.55]}, "next_atom_beyond_those_A": 4.4, "Voronoi_volume_A3": 10.5, "from_the_nearest_Si_site_A": 2.3, "Bader_charge_e": 0.46}, "host_atoms_well_off_their_sites": 1, "over_the_lowest_form_eV": {"r²SCAN": 0.97}}], "main_hops": [{"hop": 1, "between_forms": ["C", "C"], "atoms_that_move_A": [["Si", 2.25], ["Si", 2.25]], "Si_at_the_top": {"neighbours_A": {"Co": [2.12, 2.23, 2.23], "Si": [2.2, 2.3, 2.3]}, "next_atom_beyond_those_A": 2.6, "Voronoi_volume_A3": 11.8}, "top_over_its_two_ends_eV": {"r²SCAN": [2.06, 2.06]}, "top_over_the_lowest_form_eV": {"r²SCAN": 3.03}}], "lowest_route_in_any_direction": {"hops_in_a_repeat": 1, "repeat_A": 3.76, "highest_hop": 1, "migration_barrier_eV": {"r²SCAN": 3.03, "PBEsol": 2.78, "RPBE": 2.61}}}], "at_the_boundary": [{"defect": "the Si interstitial", "searched": {"PET-MAD": {"starts": 396, "forms": 108, "paths": 816}, "r²SCAN": {"forms": 30, "paths": 20, "further_tops_looked_at": 31}}, "forms": [{"form": "A", "antisites": ["Si on Co"], "atoms_between_sites": ["Co"], "Si_atom_farthest_off_a_site": {"height_A": 0.18, "neighbours_A": {"Co": [2.34, 2.4, 2.41, 2.49, 2.83], "Si": [2.4, 2.53, 2.56, 2.59, 2.6, 2.9]}, "next_atom_beyond_those_A": 3.37, "Voronoi_volume_A3": 12.7, "from_the_nearest_Si_site_A": 2.3, "Bader_charge_e": 0.35}, "host_atoms_well_off_their_sites": 2, "over_the_lowest_form_eV": {"r²SCAN": 0.0}}, {"form": "B", "atoms_between_sites": ["Si", "Si"], "Si_atom_farthest_off_a_site": {"height_A": 0.31, "neighbours_A": {"Co": [2.19, 2.37], "Si": [2.32, 2.32, 2.44, 2.54, 2.57, 2.76]}, "next_atom_beyond_those_A": 3.47, "Voronoi_volume_A3": 13.4, "from_the_nearest_Si_site_A": 1.52, "Bader_charge_e": -0.03}, "host_atoms_well_off_their_sites": 2, "over_the_lowest_form_eV": {"r²SCAN": 0.06}}, {"form": "C", "atoms_between_sites": ["Si", "Si"], "Si_atom_farthest_off_a_site": {"height_A": 0.29, "neighbours_A": {"Co": [2.19, 2.33], "Si": [2.31, 2.35, 2.37, 2.51, 2.54, 2.82]}, "next_atom_beyond_those_A": 3.48, "Voronoi_volume_A3": 13.2, "from_the_nearest_Si_site_A": 1.53, "Bader_charge_e": -0.12}, "host_atoms_well_off_their_sites": 2, "over_the_lowest_form_eV": {"r²SCAN": 0.07}}, {"form": "D", "antisites": ["Si on Co"], "atoms_between_sites": ["Co"], "Si_atom_farthest_off_a_site": {"height_A": 0.15, "neighbours_A": {"Co": [2.33, 2.4, 2.41, 2.45, 2.49], "Si": [2.39, 2.52, 2.54, 2.6, 2.62]}, "next_atom_beyond_those_A": 3.0, "Voronoi_volume_A3": 12.2, "from_the_nearest_Si_site_A": 2.3, "Bader_charge_e": 0.33}, "host_atoms_well_off_their_sites": 2, "over_the_lowest_form_eV": {"r²SCAN": 0.13}}, {"form": "E", "antisites": ["Si on Co"], "atoms_between_sites": ["Co", "Si"], "Si_atom_farthest_off_a_site": {"height_A": 0.07, "neighbours_A": {"Co": [2.35, 2.42, 2.42, 2.44, 2.57], "Si": [2.46, 2.51, 2.57, 2.58, 2.65]}, "next_atom_beyond_those_A": 3.06, "Voronoi_volume_A3": 12.6, "from_the_nearest_Si_site_A": 2.3, "Bader_charge_e": 0.31}, "host_atoms_well_off_their_sites": 3, "over_the_lowest_form_eV": {"r²SCAN": 0.43}}, {"form": "F", "antisites": ["Si on Co"], "atoms_between_sites": ["Co", "Si"], "Si_atom_farthest_off_a_site": {"height_A": 0.23, "neighbours_A": {"Co": [2.25, 2.26, 2.4, 2.46, 2.66], "Si": [2.36, 2.44, 2.59, 2.62, 2.82]}, "next_atom_beyond_those_A": 3.32, "Voronoi_volume_A3": 12.2, "from_the_nearest_Si_site_A": 2.01, "Bader_charge_e": 0.46}, "host_atoms_well_off_their_sites": 2, "over_the_lowest_form_eV": {"r²SCAN": 0.45}}, {"form": "G", "antisites": ["Si on Co"], "atoms_between_sites": ["Co", "Si", "Si"], "Si_atom_farthest_off_a_site": {"height_A": 0.1, "neighbours_A": {"Co": [2.33, 2.41, 2.42, 2.47, 2.55], "Si": [2.35, 2.56, 2.57, 2.6, 2.68]}, "next_atom_beyond_those_A": 3.05, "Voronoi_volume_A3": 12.6, "from_the_nearest_Si_site_A": 2.31, "Bader_charge_e": 0.28}, "host_atoms_well_off_their_sites": 4, "over_the_lowest_form_eV": {"r²SCAN": 0.61}}, {"form": "H", "atoms_between_sites": ["Co", "Co", "Si", "Si", "Si", "Si"], "Si_atom_farthest_off_a_site": {"height_A": 0.27, "neighbours_A": {"Co": [2.15, 2.49], "Si": [2.32, 2.32, 2.56, 2.65, 2.77, 2.86]}, "next_atom_beyond_those_A": 3.23, "Voronoi_volume_A3": 14.6, "from_the_nearest_Si_site_A": 1.68, "Bader_charge_e": 0.18, "moment_muB": 0.0}, "host_atoms_well_off_their_sites": 6, "over_the_lowest_form_eV": {"r²SCAN": 0.64}}, {"form": "I", "antisites": ["Si on Co"], "atoms_between_sites": ["Co", "Si", "Si", "Si"], "Si_atom_farthest_off_a_site": {"height_A": 0.37, "neighbours_A": {"Co": [2.21, 2.25, 2.34, 2.48, 2.87], "Si": [2.37, 2.51, 2.56, 2.65, 2.7]}, "next_atom_beyond_those_A": 3.33, "Voronoi_volume_A3": 12.5, "from_the_nearest_Si_site_A": 2.11, "Bader_charge_e": 0.51}, "host_atoms_well_off_their_sites": 3, "over_the_lowest_form_eV": {"r²SCAN": 0.65}}, {"form": "J", "antisites": ["Si on Co"], "atoms_between_sites": ["Co", "Si", "Si"], "Si_atom_farthest_off_a_site": {"height_A": 0.17, "neighbours_A": {"Co": [2.37, 2.38, 2.44, 2.45, 2.56], "Si": [2.49, 2.62, 2.66, 2.67, 3.03]}, "next_atom_beyond_those_A": 3.45, "Voronoi_volume_A3": 14.4, "from_the_nearest_Si_site_A": 2.25, "Bader_charge_e": 0.3}, "host_atoms_well_off_their_sites": 4, "over_the_lowest_form_eV": {"r²SCAN": 0.78}}, {"form": "K", "atoms_between_sites": ["Co", "Si", "Si"], "Si_atom_farthest_off_a_site": {"height_A": 0.32, "neighbours_A": {"Co": [2.19, 2.41], "Si": [2.31, 2.32, 2.47, 2.54, 2.58, 2.74]}, "next_atom_beyond_those_A": 3.43, "Voronoi_volume_A3": 13.5, "from_the_nearest_Si_site_A": 1.56, "Bader_charge_e": -0.0}, "host_atoms_well_off_their_sites": 3, "over_the_lowest_form_eV": {"r²SCAN": 0.79}}, {"form": "L", "atoms_between_sites": ["Si"], "Si_atom_farthest_off_a_site": {"height_A": 0.05, "neighbours_A": {"Co": [2.23, 2.26], "Si": [2.25, 2.31, 2.31, 2.43, 2.49]}, "next_atom_beyond_those_A": 3.28, "Voronoi_volume_A3": 13.1, "from_the_nearest_Si_site_A": 1.88}, "host_atoms_well_off_their_sites": 1, "over_the_lowest_form_eV": {"r²SCAN": 0.8}}, {"form": "M", "atoms_between_sites": ["Si"], "Si_atom_farthest_off_a_site": {"height_A": 0.02, "neighbours_A": {"Co": [2.19, 2.27], "Si": [2.23, 2.29, 2.34, 2.39, 2.55]}, "next_atom_beyond_those_A": 3.19, "Voronoi_volume_A3": 12.9, "from_the_nearest_Si_site_A": 1.88}, "host_atoms_well_off_their_sites": 1, "over_the_lowest_form_eV": {"r²SCAN": 0.81}}, {"form": "N", "antisites": ["Si on Co"], "atoms_between_sites": ["Co", "Si", "Si"], "Si_atom_farthest_off_a_site": {"height_A": 0.11, "neighbours_A": {"Co": [2.34, 2.37, 2.45, 2.47, 2.62], "Si": [2.45, 2.56, 2.61, 2.66]}, "next_atom_beyond_those_A": 2.97, "Voronoi_volume_A3": 13.6, "from_the_nearest_Si_site_A": 2.19, "Bader_charge_e": 0.29}, "host_atoms_well_off_their_sites": 4, "over_the_lowest_form_eV": {"r²SCAN": 1.07}}, {"form": "O", "antisites": ["Si on Co"], "atoms_between_sites": ["Co", "Si", "Si", "Si"], "Si_atom_farthest_off_a_site": {"height_A": 0.13, "neighbours_A": {"Co": [2.37, 2.37, 2.47, 2.52, 2.68], "Si": [2.39, 2.56, 2.62, 2.65]}, "next_atom_beyond_those_A": 3.03, "Voronoi_volume_A3": 13.9, "from_the_nearest_Si_site_A": 2.23, "Bader_charge_e": 0.29}, "host_atoms_well_off_their_sites": 5, "over_the_lowest_form_eV": {"r²SCAN": 1.12}}, {"form": "P", "atoms_between_sites": ["Si", "Si"], "Si_atom_farthest_off_a_site": {"height_A": 0.02, "neighbours_A": {"Co": [2.2, 2.24], "Si": [2.24, 2.31, 2.31, 2.4, 2.76]}, "next_atom_beyond_those_A": 3.18, "Voronoi_volume_A3": 13.0, "from_the_nearest_Si_site_A": 1.85}, "host_atoms_well_off_their_sites": 2, "over_the_lowest_form_eV": {"r²SCAN": 1.41}}, {"form": "Q", "atoms_between_sites": ["Si", "Si"], "Si_atom_farthest_off_a_site": {"height_A": 1.57, "neighbours_A": {"Co": [2.21, 2.31, 2.34, 2.36], "Si": [2.44, 2.5, 2.5, 2.57, 2.58]}, "next_atom_beyond_those_A": 2.88, "Voronoi_volume_A3": 11.4, "from_the_nearest_Si_site_A": 1.75, "Bader_charge_e": 0.41}, "host_atoms_well_off_their_sites": 2, "over_the_lowest_form_eV": {"r²SCAN": 1.43}}, {"form": "R", "atoms_between_sites": ["Si"], "Si_atom_farthest_off_a_site": {"height_A": 0.03, "neighbours_A": {"Co": [2.29, 2.34, 2.35, 2.38], "Si": [2.5, 2.5, 2.53, 2.54, 2.54, 2.54]}, "next_atom_beyond_those_A": 2.89, "Voronoi_volume_A3": 11.6, "from_the_nearest_Si_site_A": 2.27, "Bader_charge_e": 0.41}, "host_atoms_well_off_their_sites": 1, "over_the_lowest_form_eV": {"r²SCAN": 1.8}}, {"form": "S", "atoms_between_sites": ["Si", "Si"], "Si_atom_farthest_off_a_site": {"height_A": 0.01, "neighbours_A": {"Co": [2.22, 2.25, 2.32, 2.5], "Si": [2.4, 2.45, 2.51, 2.58, 2.61]}, "next_atom_beyond_those_A": 3.01, "Voronoi_volume_A3": 12.2, "from_the_nearest_Si_site_A": 2.11, "Bader_charge_e": 0.41}, "host_atoms_well_off_their_sites": 2, "over_the_lowest_form_eV": {"r²SCAN": 1.84}}], "main_hops": [{"hop": 1, "between_forms": ["J", "O"], "atoms_that_move_A": [["Si", 1.26]], "Si_at_the_top": {"height_A": 0.17, "neighbours_A": {"Co": [2.16, 2.26], "Si": [2.34, 2.43]}, "next_atom_beyond_those_A": 2.71, "Voronoi_volume_A3": 14.8, "Bader_charge_e": 0.29}, "top_over_its_two_ends_eV": {"r²SCAN": [0.42, 0.08]}, "top_over_the_lowest_form_eV": {"r²SCAN": 1.2}}, {"hop": 2, "between_forms": ["D", "N"], "atoms_that_move_A": [["Si", 1.6], ["Si", 1.13]], "Si_at_the_top": {"height_A": 0.09, "neighbours_A": {"Co": [2.19, 2.64], "Si": [2.48, 2.48, 2.68, 2.72, 2.72, 2.75, 2.8]}, "next_atom_beyond_those_A": 3.18, "Voronoi_volume_A3": 14.7, "Bader_charge_e": 0.22}, "top_over_its_two_ends_eV": {"r²SCAN": [1.09, 0.15]}, "top_over_the_lowest_form_eV": {"r²SCAN": 1.22}}, {"hop": 3, "between_forms": ["K", "B"], "atoms_that_move_A": [["Co", 2.37]], "Co_at_the_top": {"height_A": 0.58, "neighbours_A": {"Si": [2.21, 2.21, 2.23, 2.32, 2.44]}, "next_atom_beyond_those_A": 2.88, "Voronoi_volume_A3": 13.7, "Bader_charge_e": -0.61}, "top": "A saddle that converged only to 0.05 eV/Å.", "top_over_its_two_ends_eV": {"r²SCAN": [0.47, 1.2]}, "top_over_the_lowest_form_eV": {"r²SCAN": 1.26}}, {"hop": 4, "between_forms": ["J", "K"], "atoms_that_move_A": [["Si", 2.39]], "Si_at_the_top": {"height_A": 0.12, "neighbours_A": {"Co": [2.26, 2.3, 2.48], "Si": [2.5]}, "next_atom_beyond_those_A": 2.77, "Voronoi_volume_A3": 15.4, "Bader_charge_e": 0.4}, "top_over_its_two_ends_eV": {"r²SCAN": [0.62, 0.61]}, "top_over_the_lowest_form_eV": {"r²SCAN": 1.39}}, {"hop": 5, "between_forms": ["P", "M"], "atoms_that_move_A": [["Si", 1.16]], "Si_at_the_top": {"height_A": 0.3, "neighbours_A": {"Co": [2.13, 2.25, 2.6], "Si": [2.23, 2.42, 2.62, 2.65]}, "next_atom_beyond_those_A": 2.79, "Voronoi_volume_A3": 12.9, "Bader_charge_e": -0.03}, "top_over_its_two_ends_eV": {"r²SCAN": [0.01, 0.61]}, "top_over_the_lowest_form_eV": {"r²SCAN": 1.42}}, {"hop": 6, "between_forms": ["S", "L"], "atoms_that_move_A": [["Si", 1.63]], "Si_at_the_top": {"height_A": 0.01, "neighbours_A": {"Co": [2.17, 2.2, 2.25], "Si": [2.35, 2.41, 2.57]}, "next_atom_beyond_those_A": 2.73, "Voronoi_volume_A3": 12.8, "Bader_charge_e": 0.4}, "top_over_its_two_ends_eV": {"r²SCAN": [0.07, 1.11]}, "top_over_the_lowest_form_eV": {"r²SCAN": 1.91}}, {"hop": 7, "between_forms": ["P", "Q"], "atoms_that_move_A": [["Si", 1.85], ["Si", 1.68], ["Si", 1.47]], "Si_at_the_top": {"height_A": 0.08, "neighbours_A": {"Co": [2.17, 2.73], "Si": [2.42, 2.52, 2.62, 2.63, 2.64, 2.78]}, "next_atom_beyond_those_A": 2.94, "Voronoi_volume_A3": 14.4, "Bader_charge_e": 0.17}, "top_over_its_two_ends_eV": {"r²SCAN": [1.07, 1.05]}, "top_over_the_lowest_form_eV": {"r²SCAN": 2.48}}, {"hop": 8, "between_forms": ["Q", "R"], "atoms_that_move_A": [["Si", 2.81], ["Si", 2.24], ["Si", 0.84], ["Co", 0.83]], "Si_at_the_top": {"height_A": 0.29, "neighbours_A": {"Si": [2.3, 2.4, 2.48, 2.55, 2.6, 2.75], "Co": [2.33, 2.55]}, "next_atom_beyond_those_A": 3.01, "Voronoi_volume_A3": 13.4, "Bader_charge_e": 0.05}, "top_over_its_two_ends_eV": {"r²SCAN": [1.19, 0.82]}, "top_over_the_lowest_form_eV": {"r²SCAN": 2.62}}], "lowest_route_along_[001]": {"hops_in_a_repeat": 9, "repeat_A": {"[001]": 10.63, "[1-30]": 0.0}, "highest_hop": 4, "migration_barrier_eV": {"r²SCAN": 1.39, "PBEsol": 1.46, "RPBE": 1.21}}, "lowest_route_along_[1-30]": {"hops_in_a_repeat": 6, "repeat_A": {"[001]": 0.0, "[1-30]": 8.4}, "highest_hop": 8, "migration_barrier_eV": {"r²SCAN": 2.62, "PBEsol": 2.26, "RPBE": 2.07}}}], "result": {"in the perfect crystal": {"migration_barrier_eV": {"r²SCAN": 3.03, "PBEsol": 2.78, "RPBE": 2.61}}, "along [001]": {"migration_barrier_eV": {"r²SCAN": 1.39, "PBEsol": 1.46, "RPBE": 1.21}}, "along [1-30]": {"migration_barrier_eV": {"r²SCAN": 2.62, "PBEsol": 2.26, "RPBE": 2.07}}, "segregation_energy_eV_negative_if_bound": {"r²SCAN": -1.19, "PBEsol": -1.26, "RPBE": -1.05}, "easiest_top_over_the_lowest_state_in_the_perfect_crystal_eV": {"r²SCAN": 0.2, "PBEsol": 0.2, "RPBE": 0.16}, "easiest_direction_less_the_perfect_crystal_eV": {"r²SCAN": -1.64, "PBEsol": -1.32, "RPBE": -1.4}, "agreement": "The methods agree on the sign. In r²SCAN, PBEsol and RPBE the migration barrier is lower along the boundary. They span 0.32 eV, or 20% of the largest.", "with_the_segregation_energy_counted": {"about": "That difference plus the segregation energy is the change in the activation energy of the flux that this defect carries, while it's dilute and in equilibrium with the perfect crystal. A strongly bound one soon fills its sites, and then gains less. Another defect may carry more.", "easiest_direction_less_the_perfect_crystal_eV": {"r²SCAN": -2.83, "PBEsol": -2.59, "RPBE": -2.45}, "agreement": "The methods agree on the sign. In r²SCAN, PBEsol and RPBE that flux has a lower activation energy along the boundary. They span 0.38 eV, or 13% of the largest."}, "log10_rates": {"about": "The common logarithm of (kT/h) exp(−E/kT), per second, with that migration barrier as E. The prefactor is assumed, and entropies and correlation are left out, so it may be off by a few powers of ten. It's for a defect that is already there.", "at_100_C": {"easiest direction": {"r²SCAN": -5.9, "PBEsol": -6.8, "RPBE": -3.5, "spread": 3.3}, "perfect crystal": {"r²SCAN": -28.0, "PBEsol": -24.7, "RPBE": -22.4, "spread": 5.6}}, "at_400_C": {"easiest direction": {"r²SCAN": 2.7, "PBEsol": 2.2, "RPBE": 4.1, "spread": 1.9}, "perfect crystal": {"r²SCAN": -9.5, "PBEsol": -7.7, "RPBE": -6.4, "spread": 3.1}}}}, "structures": {"of": "the Si interstitial, at the boundary, relaxed in r²SCAN", "cell_A": [[10.6311, 0.0, 0.0], [0.0, 8.4046, 0.0], [0.0, 0.0, 24.8159]], "boundary_at_z_A": 12.41, "symbols": "Co Co Co Co Co Co Co Co Co Co Si Si Si Si Si Si Si Si Si Si Si Si Si Si Si Si Si Si Si Si Co Co Co Co Co Co Co Co Co Co Co Co Co Co Co Co Co Co Co Co Co Co Co Co Co Co Co Co Co Co Co Co Co Co Co Co Co Co Co Co Co Co Co Co Co Co Co Co Si Si Si Si Si Si Si Si Si Si Si Si Si Si Si Si Si Si Si Si Si Si Si Si Si Si Si Si Si Si Si Si Si Si Si Si Si Si Si Si Si Si Si Si Si Si Si Si Si Si Si Si Si Si Si Si Si Si Si Si Si Si Si Si Si Si Si Si Si Si Si Si Si Si Si Si Si Si Si Si Si Si Si Si Si Si Si Si Si Si Si Si Si Si Si Si Si", "lowest_form_A": [[2.72, 0.79, 0.03], [8.02, 0.85, 0.06], [5.47, 6.51, 1.22], [7.83, 4.4, 1.83], [2.63, 4.32, 1.97], [8.08, 4.06, 22.85], [5.45, 6.57, 23.54], [0.08, 6.29, 23.7], [10.61, 3.74, 24.37], [4.04, 4.79, 24.64], [3.66, 7.07, 0.01], [0.06, 6.96, 0.96], [9.3, 2.71, 1.14], [1.3, 2.67, 1.15], [3.94, 2.69, 1.15], [6.72, 2.5, 1.17], [1.42, 0.26, 1.95], [9.24, 0.24, 1.96], [4.04, 0.05, 1.97], [6.64, 0.03, 1.98], [1.36, 8.12, 22.98], [9.35, 8.11, 22.99], [9.25, 2.19, 23.51], [1.4, 2.17, 23.52], [6.73, 2.35, 23.58], [3.94, 2.54, 23.59], [6.38, 4.64, 24.62], [8.87, 5.31, 24.75], [1.8, 5.15, 24.79], [7.25, 7.15, 24.79], [5.32, 1.78, 2.72], [10.61, 1.85, 2.8], [2.66, 7.72, 3.63], [8.0, 7.72, 3.67], [10.6, 5.19, 4.45], [5.3, 5.15, 4.55], [7.95, 2.67, 5.31], [2.66, 2.65, 5.34], [10.63, 0.15, 6.16], [5.31, 0.15, 6.18], [2.65, 6.03, 7.03], [7.97, 6.03, 7.04], [-0.01, 3.52, 7.83], [5.31, 3.53, 7.88], [2.64, 0.96, 8.75], [7.97, 0.96, 8.74], [-0.0, 6.97, 9.54], [5.31, 6.85, 9.62], [8.06, 4.33, 10.45], [2.56, 4.33, 10.45], [5.31, 1.98, 11.24], [10.63, 2.04, 11.27], [0.0, 4.58, 11.98], [5.32, 4.12, 14.24], [8.02, 7.53, 12.45], [2.61, 7.54, 12.44], [5.32, 1.64, 13.72], [2.73, 4.08, 14.31], [7.9, 4.07, 14.31], [5.31, 6.56, 15.16], [0.0, 6.53, 15.22], [8.01, 0.66, 16.08], [2.62, 0.66, 16.07], [0.0, 3.2, 16.82], [5.32, 3.28, 16.86], [2.66, 5.75, 17.77], [7.98, 5.75, 17.76], [0.01, 8.26, 18.59], [5.32, 8.28, 18.6], [7.96, 2.38, 19.43], [2.66, 2.37, 19.42], [10.62, 4.86, 20.22], [5.31, 4.88, 20.31], [8.02, 7.46, 21.16], [2.68, 7.44, 21.18], [10.63, 1.37, 21.96], [5.31, 1.63, 22.04], [2.46, 4.04, 22.77], [9.26, 6.0, 2.78], [1.35, 5.99, 2.82], [3.97, 5.97, 2.87], [6.68, 6.01, 3.0], [9.24, 3.53, 3.61], [6.61, 3.48, 3.65], [1.33, 3.51, 3.66], [3.98, 3.47, 3.66], [1.32, 0.99, 4.49], [3.99, 0.98, 4.49], [6.63, 0.98, 4.49], [9.31, 1.0, 4.5], [1.32, 6.87, 5.32], [3.98, 6.86, 5.34], [9.3, 6.87, 5.36], [6.64, 6.87, 5.37], [1.32, 4.36, 6.15], [9.29, 4.35, 6.15], [3.96, 4.33, 6.2], [6.64, 4.34, 6.2], [9.29, 1.83, 7.01], [1.33, 1.82, 7.02], [3.98, 1.83, 7.05], [6.64, 1.83, 7.03], [1.33, 7.73, 7.84], [9.3, 7.73, 7.84], [3.99, 7.7, 7.86], [6.62, 7.7, 7.87], [9.31, 5.21, 8.68], [1.3, 5.21, 8.67], [6.67, 5.17, 8.71], [3.94, 5.18, 8.71], [9.3, 2.67, 9.49], [3.96, 2.7, 9.52], [1.32, 2.67, 9.5], [6.66, 2.7, 9.51], [3.98, 0.15, 10.36], [6.63, 0.15, 10.36], [9.33, 0.24, 10.5], [1.3, 0.23, 10.5], [1.36, 6.16, 11.1], [9.26, 6.16, 11.1], [3.91, 6.05, 11.16], [6.71, 6.05, 11.16], [4.05, 3.69, 12.23], [1.75, 3.04, 12.43], [8.88, 3.04, 12.42], [3.49, 1.21, 12.44], [7.13, 1.2, 12.44], [10.63, 1.37, 13.36], [1.3, 5.69, 13.55], [9.33, 5.69, 13.55], [6.75, 5.91, 13.57], [3.87, 5.92, 13.57], [9.22, 8.12, 14.38], [1.4, 8.12, 14.38], [6.63, 8.3, 14.43], [4.0, 8.3, 14.42], [1.37, 2.4, 15.18], [9.26, 2.4, 15.19], [6.7, 2.35, 15.32], [3.93, 2.35, 15.32], [1.36, 4.88, 16.05], [3.94, 4.94, 16.12], [9.27, 4.88, 16.05], [6.69, 4.94, 16.12], [9.33, 7.39, 16.93], [6.63, 7.42, 16.93], [4.0, 7.42, 16.94], [1.31, 7.39, 16.92], [9.31, 1.53, 17.75], [6.65, 1.55, 17.75], [1.32, 1.53, 17.74], [3.99, 1.55, 17.74], [9.3, 4.04, 18.54], [1.32, 4.04, 18.55], [6.64, 4.07, 18.6], [3.99, 4.06, 18.61], [1.34, 6.58, 19.45], [9.31, 6.58, 19.44], [6.66, 6.59, 19.47], [3.99, 6.59, 19.48], [9.3, 0.7, 20.23], [1.36, 0.67, 20.25], [6.64, 0.72, 20.29], [4.01, 0.71, 20.3], [1.28, 3.15, 21.06], [9.33, 3.17, 21.09], [3.92, 3.24, 21.11], [6.69, 3.24, 21.12], [1.32, 5.74, 21.85], [6.72, 5.71, 21.89], [9.33, 5.72, 21.91], [3.97, 5.66, 22.05], [6.66, 8.32, 22.75], [4.03, 8.32, 22.79], [6.58, 3.69, 12.23]], "top_of_the_easiest_route_A": [[2.72, 0.79, 0.03], [8.02, 0.85, 0.06], [5.47, 6.51, 1.22], [7.83, 4.4, 1.83], [2.63, 4.32, 1.97], [8.08, 4.06, 22.85], [5.45, 6.57, 23.54], [0.08, 6.29, 23.7], [10.61, 3.74, 24.37], [4.04, 4.79, 24.64], [3.66, 7.07, 0.01], [0.06, 6.96, 0.96], [9.3, 2.71, 1.14], [1.3, 2.67, 1.15], [3.94, 2.69, 1.15], [6.72, 2.5, 1.17], [1.42, 0.26, 1.95], [9.24, 0.24, 1.96], [4.04, 0.05, 1.97], [6.64, 0.03, 1.98], [1.36, 8.12, 22.98], [9.35, 8.11, 22.99], [9.25, 2.19, 23.51], [1.4, 2.17, 23.52], [6.73, 2.35, 23.58], [3.94, 2.54, 23.59], [6.38, 4.64, 24.62], [8.87, 5.31, 24.75], [1.8, 5.15, 24.79], [7.25, 7.15, 24.79], [5.32, 1.78, 2.71], [10.61, 1.86, 2.79], [2.66, 7.73, 3.62], [8.01, 7.73, 3.66], [10.61, 5.2, 4.42], [5.31, 5.16, 4.54], [7.96, 2.68, 5.3], [2.67, 2.66, 5.32], [10.65, 0.17, 6.14], [5.32, 0.17, 6.17], [2.64, 6.07, 6.96], [8.0, 6.06, 6.99], [0.01, 3.56, 7.81], [5.34, 3.57, 7.87], [2.65, 0.97, 8.72], [8.0, 0.97, 8.7], [0.02, 6.98, 9.54], [5.32, 6.85, 9.61], [8.04, 4.4, 10.36], [2.69, 4.42, 10.28], [5.32, 1.91, 11.11], [10.63, 2.03, 11.26], [-0.16, 4.63, 12.04], [5.37, 4.38, 10.33], [7.96, 7.6, 12.53], [2.61, 7.64, 12.5], [5.32, 1.98, 13.71], [2.75, 4.03, 14.31], [7.77, 4.03, 14.31], [5.29, 6.66, 15.22], [-0.02, 6.51, 15.23], [7.95, 0.64, 16.15], [2.65, 0.62, 16.14], [-0.02, 3.13, 16.71], [5.29, 3.24, 17.05], [2.64, 5.69, 17.77], [7.95, 5.7, 17.77], [0.0, 8.24, 18.62], [5.3, 8.23, 18.68], [7.98, 2.37, 19.46], [2.62, 2.35, 19.45], [10.61, 4.84, 20.2], [5.3, 4.88, 20.37], [8.02, 7.45, 21.18], [2.66, 7.42, 21.2], [10.63, 1.37, 21.98], [5.31, 1.62, 22.05], [2.45, 4.03, 22.79], [9.26, 6.01, 2.76], [1.37, 6.0, 2.8], [3.97, 5.97, 2.86], [6.69, 6.02, 2.99], [9.25, 3.54, 3.6], [6.62, 3.49, 3.64], [1.34, 3.52, 3.65], [3.99, 3.48, 3.65], [1.33, 1.0, 4.47], [4.0, 0.99, 4.48], [6.64, 0.99, 4.48], [9.31, 1.01, 4.49], [1.32, 6.88, 5.28], [4.0, 6.89, 5.31], [9.33, 6.89, 5.31], [6.64, 6.89, 5.34], [1.33, 4.38, 6.12], [9.3, 4.37, 6.12], [3.97, 4.34, 6.18], [6.67, 4.36, 6.18], [9.31, 1.85, 6.99], [1.34, 1.84, 7.01], [4.0, 1.86, 7.03], [6.65, 1.85, 7.0], [1.33, 7.74, 7.8], [9.33, 7.74, 7.8], [4.0, 7.72, 7.84], [6.64, 7.72, 7.84], [9.34, 5.24, 8.65], [1.32, 5.24, 8.64], [6.73, 5.24, 8.62], [3.95, 5.26, 8.58], [9.32, 2.73, 9.47], [3.94, 2.67, 9.47], [1.34, 2.73, 9.48], [6.73, 2.67, 9.47], [3.99, 0.14, 10.35], [6.63, 0.17, 10.31], [9.36, 0.24, 10.32], [1.33, 0.21, 10.38], [1.38, 6.11, 11.1], [9.24, 6.21, 11.1], [3.92, 6.07, 11.22], [6.73, 6.1, 11.19], [3.63, 1.39, 12.44], [1.84, 3.43, 12.16], [8.67, 3.25, 12.3], [1.28, 1.14, 12.77], [6.98, 1.3, 12.42], [9.37, 1.02, 12.72], [1.28, 5.64, 13.56], [9.24, 5.68, 13.6], [6.67, 5.92, 13.65], [3.94, 5.85, 13.62], [9.18, 8.07, 14.57], [1.42, 8.05, 14.54], [6.57, 8.39, 14.48], [4.01, 8.36, 14.45], [1.43, 2.31, 15.17], [9.15, 2.35, 15.17], [6.64, 2.38, 15.48], [3.94, 2.39, 15.44], [1.38, 4.83, 16.04], [4.0, 4.91, 16.11], [9.21, 4.84, 16.05], [6.58, 4.92, 16.13], [9.3, 7.36, 17.0], [6.61, 7.4, 16.99], [3.99, 7.39, 17.0], [1.31, 7.35, 16.99], [9.3, 1.5, 17.77], [6.62, 1.51, 17.84], [1.31, 1.5, 17.76], [3.98, 1.5, 17.82], [9.31, 3.99, 18.52], [1.29, 3.99, 18.52], [6.64, 4.06, 18.67], [3.95, 4.05, 18.68], [1.34, 6.55, 19.46], [9.29, 6.55, 19.45], [6.66, 6.56, 19.5], [3.96, 6.55, 19.5], [9.3, 0.68, 20.26], [1.34, 0.64, 20.28], [6.64, 0.7, 20.32], [3.98, 0.7, 20.33], [1.26, 3.15, 21.08], [9.33, 3.16, 21.11], [3.9, 3.23, 21.12], [6.69, 3.23, 21.14], [1.3, 5.72, 21.86], [6.73, 5.69, 21.92], [9.34, 5.71, 21.92], [3.95, 5.65, 22.08], [6.66, 8.32, 22.77], [4.02, 8.31, 22.79], [5.65, 3.92, 12.53]]}, "notes_on_the_results": {"doubts": ["For the Si interstitial, at the boundary: its lowest form has an atom on another element's site, and might come apart.", "For the Si interstitial, at the boundary: its route along [001] passes a form with an atom on another element's site, and such routes weren't sought systematically.", "For the Si interstitial, at the boundary: its highest hop along [1-30] moves 4 atoms at once, by 6.7 Å in all, in a cell only 8.4 Å wide, so its barrier may depend on that width.", "For the Si interstitial, in the perfect crystal: its lowest form has an atom on another element's site, and might come apart."]}, "run_times": ["search for forms and paths on the learned potential PET-MAD (175 atoms): 14,425 s on 16 vCPUs (AMD EPYC).", "r²SCAN relaxations of forms, paths and saddles in the DFT code, 67 runs (97 to 175 atoms): 104 to 6,047 s each on 8 vCPUs (AMD EPYC, AMD EPYC 9755, Intel Xeon).", "search for forms and paths on the learned potential PET-MAD, 17 runs (97 to 175 atoms): 2 to 3,987 s each on 8 vCPUs (AMD EPYC, Intel Xeon).", "r²SCAN single point, with a search for lower electronic states, in the DFT code, 29 runs (175 to 325 atoms): 44 to 88 s each on one H100.", "PBEsol stresses of the perfect crystal, for its lattice, in the DFT code (3 atoms): 6 s on 16 vCPUs (AMD EPYC).", "PBEsol single point, with a search for lower electronic states, in the DFT code, 4 runs (175 atoms): 22 to 32 s each on one H100.", "RPBE stresses of the perfect crystal, for its lattice, in the DFT code (3 atoms): 6 s on 16 vCPUs (AMD EPYC).", "RPBE single point, with a search for lower electronic states, in the DFT code, 4 runs (175 atoms): 22 to 29 s each on one H100.", "r²SCAN single point, with a search for lower electronic states, in the DFT code (174 atoms): 42 s on one H200.", "PBEsol single point, with a search for lower electronic states, in the DFT code (174 atoms): 25 s on one H200.", "RPBE single point, with a search for lower electronic states, in the DFT code (174 atoms): 19 s on one H200.", "r²SCAN single point, with a search for lower electronic states, in the DFT code, 6 runs (96 to 97 atoms): 333 to 702 s each on 8 vCPUs (AMD EPYC).", "PBEsol single point, with a search for lower electronic states, in the DFT code, 3 runs (96 to 97 atoms): 149 to 208 s each on 8 vCPUs (AMD EPYC).", "RPBE single point, with a search for lower electronic states, in the DFT code, 3 runs (96 to 97 atoms): 137 to 259 s each on 8 vCPUs (AMD EPYC, Intel Xeon).", "r²SCAN relaxation (97 atoms): 82 s on 8 vCPUs (AMD EPYC).", "r²SCAN relaxation (325 atoms): 16 s on one H100."]}